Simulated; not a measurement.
{"series": "Diffusion of Mn along the Σ13 (510)[001] symmetric tilt boundary of metals", "what_changes": "the host", "about": "These values are gathered from the members' own records, and the series may have further members that aren't given here. A pair of members is compared in the methods that have both. The methods disagree on it if two put it in opposite orders, each by more than any stated margin, and it's otherwise too close to tell if one is within that margin. Signs are counted likewise. A percentage is null where the mean size is within the margin. Agreement between methods doesn't show that they're right.", "quantities": [{"quantity": "activation energy in the easiest direction, in eV", "methods_and_checks": ["r²SCAN forms and saddles in the DFT code, from a learned potential's search, with the other methods as single points on those structures, scaled to their own lattices. They're at 0 K, with one defect in a small periodic cell. Each activation energy counts from the lowest state in its own cell, so a boundary that binds the mover can have a higher one than the crystal and still carry more. H, B, C, N and O were made to travel only as interstitials. This sort missed its lab check, of activation energies in metals. Differences between guests in one metal were off by 0.41 eV, or 148% of their measured size. Differences between metals' self-diffusion were off by 0.50 eV, or 54% of their measured size. Most guests' measurements are of the triple product, which includes segregation, and were compared with the route's top over the guest in the perfect crystal. The median of three of our higher-energy boundaries stood for a polycrystal. Each was taken in its easiest direction, though a real polycrystal needs the harder ones too."], "members": [{"member": "Cu (fcc)", "r²SCAN": 1.32, "PBEsol": 1.08, "RPBE": 0.99}, {"member": "Mo (bcc)", "r²SCAN": 2.32, "PBEsol": 1.92, "RPBE": 1.91}], "agreement": {"margin": 0.05, "PBEsol against r²SCAN": {"on_each_member's_sign": {"agree": 2, "disagree": 0}, "on_each_pair's_order": {"agree": 1, "disagree": 0}, "mean_difference": -0.32, "mean_absolute_difference_as_percent_of_the_mean_size": 17.6, "mean_absolute_difference_in_changes_between_members_as_percent_of_their_mean_size": 16.0}, "RPBE against r²SCAN": {"on_each_member's_sign": {"agree": 2, "disagree": 0}, "on_each_pair's_order": {"agree": 1, "disagree": 0}, "mean_difference": -0.37, "mean_absolute_difference_as_percent_of_the_mean_size": 20.3, "mean_absolute_difference_in_changes_between_members_as_percent_of_their_mean_size": 8.0}}}, {"quantity": "segregation energy of the lowest state, in eV (negative where it's bound)", "methods_and_checks": ["r²SCAN forms and saddles in the DFT code, from a learned potential's search, with the other methods as single points on those structures, scaled to their own lattices. They're at 0 K, with one defect in a small periodic cell. Each activation energy counts from the lowest state in its own cell, so a boundary that binds the mover can have a higher one than the crystal and still carry more. H, B, C, N and O were made to travel only as interstitials. This sort missed its lab check, of activation energies in metals. Differences between guests in one metal were off by 0.41 eV, or 148% of their measured size. Differences between metals' self-diffusion were off by 0.50 eV, or 54% of their measured size. Most guests' measurements are of the triple product, which includes segregation, and were compared with the route's top over the guest in the perfect crystal. The median of three of our higher-energy boundaries stood for a polycrystal. Each was taken in its easiest direction, though a real polycrystal needs the harder ones too."], "members": [{"member": "Cu (fcc)", "r²SCAN": -0.6, "PBEsol": -0.41, "RPBE": -0.39}, {"member": "Mo (bcc)", "r²SCAN": -0.41, "PBEsol": -0.71, "RPBE": -0.53}], "agreement": {"margin": 0.05, "PBEsol against r²SCAN": {"on_each_member's_sign": {"agree": 2, "disagree": 0}, "on_each_pair's_order": {"agree": 0, "disagree": 1}, "mean_difference": -0.055, "mean_absolute_difference_as_percent_of_the_mean_size": 48.5, "mean_absolute_difference_in_changes_between_members_as_percent_of_their_mean_size": 257.9}, "RPBE against r²SCAN": {"on_each_member's_sign": {"agree": 2, "disagree": 0}, "on_each_pair's_order": {"agree": 0, "disagree": 1}, "mean_difference": 0.045, "mean_absolute_difference_as_percent_of_the_mean_size": 32.7, "mean_absolute_difference_in_changes_between_members_as_percent_of_their_mean_size": 173.7}}}, {"quantity": "activation energy in the easiest direction less the perfect crystal's, in eV", "methods_and_checks": ["r²SCAN forms and saddles in the DFT code, from a learned potential's search, with the other methods as single points on those structures, scaled to their own lattices. They're at 0 K, with one defect in a small periodic cell. Each activation energy counts from the lowest state in its own cell, so a boundary that binds the mover can have a higher one than the crystal and still carry more. H, B, C, N and O were made to travel only as interstitials. This sort missed its lab check, of activation energies in metals. Differences between guests in one metal were off by 0.41 eV, or 148% of their measured size. Differences between metals' self-diffusion were off by 0.50 eV, or 54% of their measured size. Most guests' measurements are of the triple product, which includes segregation, and were compared with the route's top over the guest in the perfect crystal. The median of three of our higher-energy boundaries stood for a polycrystal. Each was taken in its easiest direction, though a real polycrystal needs the harder ones too."], "members": [{"member": "Cu (fcc)", "r²SCAN": -0.57, "PBEsol": -0.95, "RPBE": -0.65}, {"member": "Mo (bcc)", "r²SCAN": -2.04, "PBEsol": -2.1, "RPBE": -1.91}], "agreement": {"margin": 0.05, "PBEsol against r²SCAN": {"on_each_member's_sign": {"agree": 2, "disagree": 0}, "on_each_pair's_order": {"agree": 1, "disagree": 0}, "mean_difference": -0.22, "mean_absolute_difference_as_percent_of_the_mean_size": 16.9, "mean_absolute_difference_in_changes_between_members_as_percent_of_their_mean_size": 21.8}, "RPBE against r²SCAN": {"on_each_member's_sign": {"agree": 2, "disagree": 0}, "on_each_pair's_order": {"agree": 1, "disagree": 0}, "mean_difference": 0.025, "mean_absolute_difference_as_percent_of_the_mean_size": 8.0, "mean_absolute_difference_in_changes_between_members_as_percent_of_their_mean_size": 14.3}}}, {"quantity": "activation energy of that mover's dilute flux in the easiest direction less the perfect crystal's, in eV (with the segregation energy counted)", "methods_and_checks": ["r²SCAN forms and saddles in the DFT code, from a learned potential's search, with the other methods as single points on those structures, scaled to their own lattices. They're at 0 K, with one defect in a small periodic cell. Each activation energy counts from the lowest state in its own cell, so a boundary that binds the mover can have a higher one than the crystal and still carry more. H, B, C, N and O were made to travel only as interstitials. This sort missed its lab check, of activation energies in metals. Differences between guests in one metal were off by 0.41 eV, or 148% of their measured size. Differences between metals' self-diffusion were off by 0.50 eV, or 54% of their measured size. Most guests' measurements are of the triple product, which includes segregation, and were compared with the route's top over the guest in the perfect crystal. The median of three of our higher-energy boundaries stood for a polycrystal. Each was taken in its easiest direction, though a real polycrystal needs the harder ones too."], "members": [{"member": "Cu (fcc)", "r²SCAN": -1.18, "PBEsol": -1.36, "RPBE": -1.04}, {"member": "Mo (bcc)", "r²SCAN": -2.46, "PBEsol": -2.81, "RPBE": -2.44}], "agreement": {"margin": 0.05, "PBEsol against r²SCAN": {"on_each_member's_sign": {"agree": 2, "disagree": 0}, "on_each_pair's_order": {"agree": 1, "disagree": 0}, "mean_difference": -0.265, "mean_absolute_difference_as_percent_of_the_mean_size": 14.6, "mean_absolute_difference_in_changes_between_members_as_percent_of_their_mean_size": 13.3}, "RPBE against r²SCAN": {"on_each_member's_sign": {"agree": 2, "disagree": 0}, "on_each_pair's_order": {"agree": 1, "disagree": 0}, "mean_difference": 0.08, "mean_absolute_difference_as_percent_of_the_mean_size": 4.4, "mean_absolute_difference_in_changes_between_members_as_percent_of_their_mean_size": 9.4}}}]}